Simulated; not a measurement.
{"material": "Pnma YCuS₂(101) on Pnma Na₂S₅(001)", "family": "junctions of semiconductors and insulators", "design": {"substrate": "Na2S5", "film": "YCuS2", "fit": 1}, "method": "One abrupt interface between two stoichiometric slabs in vacuum, at 0 K, with the film strained to the substrate. Indices are on the axes of each space group's standard setting. Each crystal was relaxed beforehand in r²SCAN+rVV10 in VASP. The learned potential PET-MAD ranked its faces and endings, and with D3 chose the arrangement, and but for magnetic metals and some other magnets set the film's thinning and inner displacements and each slab's far face, which DFT holds as they are. r²SCAN+rVV10 in our DFT code (PAW, 480 eV, dipole correction) relaxed up to 6 Å on each side of the interface, and the same atoms of each slab alone, for up to three pairs of endings. The values are those of the pair with the highest work of separation less the cost of its two cuts, which is the potential's less what the bare slabs gain in DFT. Band edges are those of the unstrained bulk crystals in HSE06, plus any spin–orbit shift from r²SCAN in VASP, lined up by the atoms' potentials in each slab's middle, and followed to the interface along any field there.", "check_against_measurements": {"summary": "The valence offsets were compared with published measurements on 103 pairs, whatever face was measured, and the conduction offsets on 40, many of them derived from measured gaps. They were 0.91 and 0.93 eV off (root mean square). Half of the valence offsets were within 0.38 eV, but 19 missed by over 1 eV, and the worst by 3.9 eV. Sorted afterwards, those with a face that is said to be made neutral by a partly filled plane, or with a warning of a field, did no better than predicting no change, and those with a gap of over 6 eV were about 1.2 eV off. The work and the dipole are unchecked. About a fifth of the library was added after this comparison: most of its magnets, ordered alloys and semimetals, every crystal of over 24 atoms, and those with Pr, Nd or a noble gas.", "properties": {"valence offset": {"bar": "missed, with a mean error in a change of 0.92 eV, against a bar of 0.35 and 1.76 for predicting no change", "least_change_taken_as_resolved": "0.95 eV"}, "conduction offset": {"bar": "missed, with a mean error in a change of 0.70 eV, against a bar of 0.35 and 1.42 for predicting no change", "least_change_taken_as_resolved": "0.95 eV"}}}, "warnings": ["Only those faces of Na₂S₅ that have small cells were tried, so it may have one of lower energy.", "Nothing tests how far the two crystals would react in time, or whether this interface could be grown. Other faces, endings or oxygen contents can give very different values."], "caution": "Some of these results are doubtful; see the notes after them.", "substrate": {"formula": "Na2S5", "space_group": "Pnma", "lattice_lengths_A": [7.573, 14.385, 5.74], "face": "(001)", "cells_in_the_ending": 1, "outer_planes_before_relaxing": "S, NaS₂ at 0.5 Å, S₂ at 0.9 Å, Na₂ at 1.6 Å (the cut goes through a plane of NaS₂, and leaves it partly filled, with S)", "on_the_relaxed_bare_face": "each element's outermost atom lies at a depth of 0.0 Å for S and 0.6 Å for Na", "hse06_gap_eV": 2.78, "r2scan_rvv10_gap_without_spin_orbit_coupling_eV": 1.96, "spin_orbit_coupling_included": false, "bare_ionisation_energy_eV": 5.51, "bare_electron_affinity_eV": 2.73}, "film": {"formula": "YCuS2", "space_group": "Pnma", "lattice_lengths_A": [13.398, 3.93, 6.229], "face": "(101)", "cells_in_the_ending": 1, "outer_planes_before_relaxing": "CuS, CuS at 0.8 Å, S at 1.3 Å, Y₂ at 1.7 Å", "on_the_relaxed_bare_face": "each element's outermost atom lies at a depth of 0.0 Å for S, 0.7 Å for Cu and 1.8 Å for Y", "note": "The lattice lengths are the unstrained crystal's, and the bare levels the strained film's.", "hse06_gap_eV": 2.65, "r2scan_rvv10_gap_without_spin_orbit_coupling_eV": 1.89, "spin_orbit_coupling_included": true, "bare_ionisation_energy_eV": 6.2, "bare_electron_affinity_eV": 3.55}, "fit": "2 cells of YCuS₂(101) on 1 of Na₂S₅(001), with [010] along [100], in 108.9 Å² and 226 atoms; the film is strained by −2.6% and −3.6% in the plane and +2.6% along its normal", "values": {"valence_offset_eV": 0.27, "conduction_offset_eV": 0.14, "work_of_separation_J_per_m2": 0.51, "shortest_distance_across_A": 2.27, "interface_dipole_eV": 0.96, "alignment": "between types I and II, as the two conduction edges are nearly level"}, "standard_errors": {}, "definitions": {"valence_offset_eV": "The film's valence edge less the substrate's.", "conduction_offset_eV": "The film's conduction edge less the substrate's.", "work_of_separation_J_per_m2": "The energy to part the interface into two relaxed slabs, with the film still strained.", "shortest_distance_across_A": "The shortest distance between an atom of the substrate and one of the film.", "interface_dipole_eV": "How far joining raises the film's levels against the substrate's, from where a common vacuum level puts them."}, "search": ["the learned potential PET-MAD, with D3's dispersion, relaxed 32 placings of 3 pairs of endings, and has a work of separation of 0.57 J/m² for this one", "Na₂S₅ ends, before relaxing and in one cell of its face, in S, NaS₂ at 0.5 Å, S₂ at 0.9 Å, Na₂ at 1.6 Å (the cut goes through a plane of NaS₂, and leaves it partly filled, with S)", "YCuS₂ ends, before relaxing and in one cell of its face, in CuS, CuS at 0.8 Å, S at 1.3 Å, Y₂ at 1.7 Å"], "other_endings": ["in the same DFT with Na₂S₅ ending in NaS, S₂ at 0.7 Å, S₂ at 1.1 Å, Na₂ at 1.7 Å (the cut goes through a plane of NaS₂, and leaves it partly filled, with NaS), which ranks 0.06 J/m² behind: valence offset −0.25 eV, conduction offset −0.38 eV, dipole +1.10 eV and work of separation 0.47 J/m², with a bare ionisation energy of 4.85 eV for Na₂S₅ and Cu–S nearest across (its joined cell's furthest atom, of S, moved 1.42 Å; less sure, for a rearranged joined cell)", "in the same DFT with Na₂S₅ ending in S, S₂ at 0.9 Å, Na at 1.6 Å, NaS₂ at 2.6 Å (the cut goes through a plane of NaS₂, and leaves it partly filled, with S), which ranks 0.10 J/m² behind: valence offset −0.16 eV, conduction offset −0.29 eV, dipole +0.56 eV and work of separation 0.42 J/m², with a bare ionisation energy of 5.48 eV for Na₂S₅ and Cu–S nearest across (its joined cell's furthest atom, of S, moved 0.93 Å)"], "bonding": "shortest distance across 2.27 Å (Cu–S, the film's atom first); contacts within 1.17 times their covalent radii and 0.7 Å of both atoms' shortest: Cu–S 1.8 per nm² at 2.27–2.30 Å, Y–S 0.9 per nm² at 2.76 Å, S–Na 2.8 per nm² at 2.81–2.95 Å, Cu–Na 0.9 per nm² at 3.05 Å", "structure": {"cell_A": [[7.573, 0.0, 0.0], [0.0, 14.385, 0.0], [0.0, 0.0, 57.6]], "symbols": "S Na S S S S Na Na S S S S Na S S Na S S S S Na Na S S S S Na S S Na S S S S Na Na S S S S Na S S Na S S S S Na Na S S S S Na S S Na S S S S Na Na S S S S Na S S Na S S S S Na Na S S S S Na S S Na S S S S Na Na S S S S Na S S Cu Cu S S Y Y S S Y Y S S Cu Cu S S Cu Cu S S Y Y S S Y Y S S Cu Cu S S Cu Cu S S Y Y S S Y Y S S Cu Cu S S Cu Cu S S Y Y S S Y Y S S Cu Cu S S Cu Cu S S Y Y S S Y Y S S Cu Cu S S Cu Cu S S Y Y S S Y Y S S Cu Cu S S Cu Cu S S Y Y S S Y Y S S Cu Cu S S Cu Cu S S Y Y S S Y Y S S Cu Cu S", "substrate_atoms": 98, "positions_from_the_learned_potential_A": [[5.46, 10.8, 6.68], [0.87, 3.61, 7.36], [2.09, 5.98, 7.25], [2.06, 1.23, 7.25], [4.52, 9.11, 7.42], [4.54, 12.5, 7.41], [0.0, 14.29, 8.5], [0.0, 7.29, 8.5], [3.39, 5.33, 8.7], [3.35, 1.85, 8.71], [5.36, 8.68, 9.27], [5.37, 12.89, 9.27], [7.22, 10.79, 9.47], [6.42, 3.59, 9.51], [2.67, 3.6, 9.63], [3.52, 10.79, 9.8], [1.61, 8.72, 10.17], [1.62, 12.85, 10.17], [7.21, 5.27, 10.46], [7.21, 1.92, 10.47], [3.78, 0.03, 11.08], [3.78, 7.15, 11.08], [0.35, 9.1, 11.76], [0.36, 12.48, 11.75], [6.01, 5.7, 12.07], [6.01, 1.49, 12.08], [4.1, 3.6, 12.24], [4.87, 10.79, 12.42], [1.08, 10.79, 12.7], [0.39, 3.6, 12.82], [2.25, 5.73, 13.04], [2.25, 1.47, 13.04], [4.1, 9.11, 13.35], [4.1, 12.47, 13.35], [0.0, 0.0, 13.99], [0.0, 7.19, 13.99], [3.48, 5.28, 14.64], [3.48, 1.92, 14.64], [5.33, 8.66, 14.94], [5.33, 12.92, 14.94], [7.18, 10.79, 15.17], [6.49, 3.6, 15.29], [2.71, 3.6, 15.57], [3.39, 10.79, 15.69], [1.54, 8.66, 15.91], [1.54, 12.92, 15.91], [7.26, 5.28, 16.22], [7.26, 1.92, 16.22], [3.79, 0.0, 16.86], [3.79, 7.19, 16.86], [0.31, 9.11, 17.51], [0.31, 12.47, 17.51], [6.03, 5.73, 17.81], [6.03, 1.47, 17.81], [4.18, 3.6, 18.04], [4.87, 10.79, 18.16], [1.08, 10.79, 18.44], [0.39, 3.6, 18.56], [2.25, 5.73, 18.78], [2.25, 1.47, 18.78], [4.1, 9.11, 19.09], [4.1, 12.47, 19.09], [0.0, 0.0, 19.73], [0.0, 7.19, 19.73], [3.48, 5.28, 20.38], [3.48, 1.92, 20.38], [5.33, 8.66, 20.68], [5.33, 12.92, 20.68], [7.18, 10.79, 20.91], [6.49, 3.6, 21.03], [2.71, 3.6, 21.31], [3.44, 10.76, 21.51], [1.52, 8.66, 21.72], [1.57, 12.91, 21.63], [7.29, 5.31, 21.92], [7.25, 1.9, 21.94], [3.82, 14.37, 22.57], [3.8, 7.2, 22.61], [0.35, 9.07, 23.37], [0.29, 12.47, 23.19], [6.12, 5.74, 23.56], [6.06, 1.5, 23.58], [4.26, 3.62, 23.68], [4.81, 12.44, 25.28], [1.1, 10.82, 24.18], [0.41, 3.64, 24.22], [2.29, 5.72, 24.45], [2.31, 1.59, 24.28], [4.04, 10.55, 25.67], [5.25, 13.55, 26.98], [0.25, 0.13, 25.2], [0.02, 6.89, 25.81], [3.69, 5.24, 25.88], [3.48, 1.83, 25.96], [5.48, 9.18, 26.15], [7.26, 13.18, 27.47], [0.13, 10.61, 26.86], [2.88, 3.61, 26.9], [3.77, 2.39, 50.92], [3.77, 0.31, 50.2], [1.88, 6.7, 49.81], [3.77, 7.9, 49.91], [1.88, 13.84, 49.31], [1.88, 9.48, 48.71], [1.87, 2.3, 49.16], [1.88, 4.92, 48.52], [3.77, 11.03, 47.87], [3.77, 13.69, 47.33], [3.78, 6.29, 47.35], [3.77, 2.01, 46.99], [1.88, 8.1, 46.44], [3.78, 9.52, 46.17], [1.88, 1.31, 45.77], [1.88, 13.43, 45.5], [3.77, 5.19, 44.97], [3.77, 2.93, 44.8], [1.88, 9.08, 44.3], [3.77, 10.41, 44.03], [1.88, 2.24, 43.56], [1.88, 12.17, 43.17], [1.88, 4.95, 43.15], [1.88, 7.54, 42.62], [3.77, 13.62, 42.1], [3.77, 1.83, 41.57], [3.77, 9.0, 41.55], [3.77, 4.55, 41.16], [1.88, 10.75, 40.69], [3.77, 12.09, 40.42], [1.88, 3.86, 39.93], [1.88, 1.6, 39.75], [3.77, 7.75, 39.17], [3.77, 5.49, 39.0], [1.88, 11.63, 38.5], [3.77, 12.97, 38.23], [1.88, 4.79, 37.76], [1.88, 0.34, 37.37], [1.88, 7.51, 37.35], [1.88, 10.1, 36.83], [3.77, 1.8, 36.3], [3.77, 4.38, 35.78], [3.77, 11.56, 35.76], [3.77, 7.1, 35.37], [1.88, 13.31, 34.9], [3.77, 0.27, 34.63], [1.88, 6.42, 34.13], [1.88, 4.15, 33.95], [3.79, 10.34, 33.4], [3.78, 8.07, 33.2], [1.86, 14.12, 32.68], [3.76, 1.14, 32.44], [1.9, 7.38, 31.97], [1.87, 2.92, 31.62], [1.89, 10.1, 31.59], [1.89, 12.68, 30.9], [3.74, 4.45, 30.62], [3.79, 6.98, 29.85], [3.78, 14.27, 30.02], [3.81, 9.77, 29.58], [1.86, 1.52, 29.14], [3.73, 2.96, 28.94], [1.9, 9.0, 28.79], [1.84, 6.93, 28.06], [7.55, 2.39, 50.92], [7.56, 0.31, 50.2], [5.67, 6.7, 49.81], [7.56, 7.9, 49.91], [5.66, 13.84, 49.31], [5.67, 9.48, 48.71], [5.66, 2.3, 49.16], [5.67, 4.92, 48.52], [7.56, 11.03, 47.87], [7.56, 13.69, 47.33], [7.56, 6.29, 47.35], [7.56, 2.01, 46.99], [5.67, 8.1, 46.44], [7.56, 9.52, 46.17], [5.67, 1.31, 45.77], [5.66, 13.43, 45.5], [7.56, 5.19, 44.97], [7.56, 2.93, 44.8], [5.67, 9.08, 44.3], [7.56, 10.41, 44.03], [5.66, 2.24, 43.56], [5.66, 12.17, 43.17], [5.66, 4.95, 43.15], [5.67, 7.54, 42.62], [7.55, 13.62, 42.1], [7.56, 1.83, 41.57], [7.56, 9.0, 41.55], [7.56, 4.55, 41.16], [5.67, 10.75, 40.69], [7.56, 12.09, 40.42], [5.67, 3.86, 39.93], [5.66, 1.6, 39.75], [7.56, 7.75, 39.17], [7.56, 5.49, 39.0], [5.67, 11.63, 38.5], [7.56, 12.97, 38.23], [5.66, 4.79, 37.76], [5.66, 0.34, 37.37], [5.66, 7.51, 37.35], [5.67, 10.1, 36.83], [7.55, 1.8, 36.3], [7.56, 4.38, 35.78], [7.56, 11.56, 35.76], [7.56, 7.1, 35.37], [5.67, 13.31, 34.9], [7.56, 0.27, 34.63], [5.67, 6.42, 34.13], [5.66, 4.15, 33.95], [7.55, 10.34, 33.38], [7.57, 8.06, 33.19], [5.66, 14.16, 32.71], [7.54, 1.15, 32.46], [5.66, 7.37, 31.97], [5.65, 2.95, 31.59], [5.66, 10.07, 31.54], [5.62, 12.69, 30.99], [7.57, 4.42, 30.57], [7.56, 7.0, 29.95], [7.51, 14.19, 30.01], [7.52, 9.77, 29.56], [5.62, 1.63, 29.08], [7.55, 2.72, 29.17], [5.59, 8.89, 28.38], [5.73, 6.61, 28.17]], "relaxed_positions_A": [[5.46, 10.8, 6.68], [0.87, 3.61, 7.36], [2.09, 5.98, 7.25], [2.06, 1.23, 7.25], [4.52, 9.11, 7.42], [4.54, 12.5, 7.41], [0.0, 14.29, 8.5], [0.0, 7.29, 8.5], [3.39, 5.33, 8.7], [3.35, 1.85, 8.71], [5.36, 8.68, 9.27], [5.37, 12.89, 9.27], [7.22, 10.79, 9.47], [6.42, 3.59, 9.51], [2.67, 3.6, 9.63], [3.52, 10.79, 9.8], [1.61, 8.72, 10.17], [1.62, 12.85, 10.17], [7.21, 5.27, 10.46], [7.21, 1.92, 10.47], [3.78, 0.03, 11.08], [3.78, 7.15, 11.08], [0.35, 9.1, 11.76], [0.36, 12.48, 11.75], [6.01, 5.7, 12.07], [6.01, 1.49, 12.08], [4.1, 3.6, 12.24], [4.87, 10.79, 12.42], [1.08, 10.79, 12.7], [0.39, 3.6, 12.82], [2.25, 5.73, 13.04], [2.25, 1.47, 13.04], [4.1, 9.11, 13.35], [4.1, 12.47, 13.35], [0.0, 0.0, 13.99], [0.0, 7.19, 13.99], [3.48, 5.28, 14.64], [3.48, 1.92, 14.64], [5.33, 8.66, 14.94], [5.33, 12.92, 14.94], [7.18, 10.79, 15.17], [6.49, 3.6, 15.29], [2.71, 3.6, 15.57], [3.39, 10.79, 15.69], [1.54, 8.66, 15.91], [1.54, 12.92, 15.91], [7.26, 5.28, 16.22], [7.26, 1.92, 16.22], [3.79, 0.0, 16.86], [3.79, 7.19, 16.86], [0.31, 9.11, 17.51], [0.31, 12.47, 17.51], [6.03, 5.73, 17.81], [6.03, 1.47, 17.81], [4.18, 3.6, 18.04], [4.87, 10.79, 18.16], [1.08, 10.79, 18.44], [0.39, 3.6, 18.56], [2.25, 5.73, 18.78], [2.25, 1.47, 18.78], [4.1, 9.11, 19.09], [4.1, 12.47, 19.09], [0.0, 0.0, 19.73], [0.0, 7.19, 19.73], [3.48, 5.28, 20.38], [3.48, 1.92, 20.38], [5.33, 8.66, 20.68], [5.33, 12.92, 20.68], [7.18, 10.79, 20.91], [6.49, 3.6, 21.03], [2.71, 3.6, 21.31], [3.43, 10.76, 21.56], [1.5, 8.68, 21.73], [1.55, 12.91, 21.62], [7.31, 5.29, 21.92], [7.28, 1.91, 21.95], [3.82, 14.36, 22.6], [3.8, 7.21, 22.64], [0.34, 9.1, 23.4], [0.28, 12.49, 23.2], [6.13, 5.76, 23.55], [6.06, 1.5, 23.57], [4.27, 3.63, 23.67], [4.95, 12.46, 25.2], [1.1, 10.85, 24.19], [0.44, 3.65, 24.25], [2.28, 5.71, 24.45], [2.32, 1.6, 24.27], [4.14, 10.58, 25.52], [5.27, 13.52, 26.96], [0.25, 0.17, 25.23], [0.02, 6.86, 25.89], [3.69, 5.22, 25.89], [3.52, 1.82, 25.95], [5.51, 9.2, 26.14], [7.27, 13.19, 27.48], [0.14, 10.62, 26.88], [2.89, 3.58, 26.9], [3.75, 2.39, 50.93], [3.76, 0.3, 50.21], [1.86, 6.69, 49.82], [3.76, 7.9, 49.92], [1.86, 13.84, 49.32], [1.86, 9.47, 48.72], [1.86, 2.29, 49.17], [1.87, 4.91, 48.53], [3.76, 11.02, 47.88], [3.75, 13.68, 47.34], [3.76, 6.29, 47.37], [3.76, 2.0, 47.0], [1.87, 8.09, 46.45], [3.76, 9.52, 46.18], [1.87, 1.31, 45.78], [1.86, 13.42, 45.51], [3.76, 5.19, 44.98], [3.76, 2.92, 44.81], [1.87, 9.07, 44.31], [3.76, 10.41, 44.04], [1.86, 2.23, 43.57], [1.86, 12.16, 43.18], [1.86, 4.95, 43.16], [1.87, 7.54, 42.63], [3.75, 13.62, 42.11], [3.76, 1.82, 41.58], [3.76, 9.0, 41.57], [3.76, 4.54, 41.17], [1.86, 10.75, 40.71], [3.76, 12.09, 40.44], [1.87, 3.85, 39.94], [1.86, 1.59, 39.76], [3.76, 7.74, 39.18], [3.76, 5.48, 39.01], [1.87, 11.63, 38.51], [3.76, 12.96, 38.24], [1.86, 4.79, 37.78], [1.86, 0.33, 37.38], [1.86, 7.5, 37.36], [1.87, 10.09, 36.84], [3.75, 1.79, 36.32], [3.76, 4.38, 35.79], [3.76, 11.55, 35.77], [3.76, 7.1, 35.38], [1.86, 13.31, 34.91], [3.76, 0.26, 34.64], [1.87, 6.41, 34.14], [1.86, 4.15, 33.97], [3.78, 10.31, 33.4], [3.77, 8.04, 33.2], [1.84, 14.14, 32.7], [3.74, 1.15, 32.47], [1.88, 7.35, 31.98], [1.85, 2.93, 31.61], [1.88, 10.06, 31.6], [1.86, 12.67, 30.95], [3.72, 4.44, 30.61], [3.79, 6.99, 29.86], [3.75, 14.26, 30.1], [3.81, 9.77, 29.58], [1.84, 1.5, 29.14], [3.71, 2.92, 28.94], [1.89, 9.01, 28.79], [1.84, 6.92, 28.06], [7.54, 2.39, 50.93], [7.54, 0.3, 50.21], [5.65, 6.69, 49.82], [7.55, 7.9, 49.92], [5.65, 13.84, 49.32], [5.65, 9.47, 48.72], [5.65, 2.29, 49.17], [5.66, 4.91, 48.53], [7.54, 11.02, 47.88], [7.54, 13.68, 47.34], [7.55, 6.29, 47.37], [7.54, 2.0, 47.0], [5.65, 8.09, 46.45], [7.55, 9.52, 46.18], [5.65, 1.31, 45.78], [5.65, 13.42, 45.51], [7.54, 5.19, 44.98], [7.54, 2.92, 44.81], [5.65, 9.07, 44.31], [7.54, 10.41, 44.04], [5.65, 2.23, 43.57], [5.65, 12.16, 43.18], [5.65, 4.95, 43.16], [5.65, 7.54, 42.63], [7.54, 13.62, 42.11], [7.54, 1.82, 41.58], [7.55, 9.0, 41.57], [7.54, 4.54, 41.17], [5.65, 10.75, 40.71], [7.55, 12.09, 40.44], [5.65, 3.85, 39.94], [5.65, 1.59, 39.76], [7.54, 7.74, 39.18], [7.54, 5.48, 39.01], [5.65, 11.63, 38.51], [7.54, 12.96, 38.24], [5.65, 4.79, 37.78], [5.65, 0.33, 37.38], [5.65, 7.5, 37.36], [5.65, 10.09, 36.84], [7.54, 1.79, 36.32], [7.54, 4.38, 35.79], [7.55, 11.55, 35.77], [7.54, 7.1, 35.38], [5.65, 13.31, 34.91], [7.55, 0.26, 34.64], [5.65, 6.41, 34.14], [5.65, 4.15, 33.97], [7.55, 10.32, 33.4], [7.56, 8.04, 33.19], [5.64, 14.17, 32.73], [7.52, 1.15, 32.48], [5.65, 7.34, 31.97], [5.63, 2.96, 31.59], [5.66, 10.04, 31.56], [5.59, 12.67, 31.01], [7.55, 4.41, 30.55], [7.55, 7.0, 29.93], [7.5, 14.17, 30.05], [7.52, 9.77, 29.56], [5.59, 1.6, 29.09], [7.53, 2.68, 29.18], [5.6, 8.91, 28.4], [5.72, 6.61, 28.15]], "largest_force_eV_per_A": 0.033}, "notes_on_the_results": {"warnings": ["Na₂S₅'s bare levels, and so the dipole, are those of its partly filled plane, and may be far from a real surface's. So may the line-up, where the crystals hardly bond.", "In the slab of YCuS₂, the elements' potentials have shifted from the bulk's by amounts that differ by 0.41 eV, and their mean places its edges.", "The joined cell has rearranged, moving an atom of S in Na₂S₅ by 2.6 Å, and another search could end elsewhere."]}, "run_times": ["structure search with the learned potential PET-MAD and D3 (226 atoms): 504 s on 16 vCPUs (AMD EPYC).", "r²SCAN+rVV10 potentials and edges of a bulk crystal in our DFT code, 2 runs (16 to 28 atoms): 5 to 12 s each on 16 vCPUs (AMD EPYC).", "HSE06 band edges of a bulk crystal in our DFT code (28 atoms): 9 s on 60 vCPUs (AMD EPYC).", "HSE06 band edges of a bulk crystal in our DFT code (16 atoms): 10 s on 16 vCPUs (AMD EPYC).", "r²SCAN+rVV10 relaxation of a slab in our DFT code, 7 runs (98 to 226 atoms): 84 to 1,855 s each on 16 vCPUs (Intel Xeon).", "r²SCAN+rVV10 single point of a slab in our DFT code, 6 runs (98 to 226 atoms): 76 to 482 s each on 16 vCPUs (Intel Xeon).", "r²SCAN+rVV10 single point of a slab in our DFT code (226 atoms): 368 s on 60 vCPUs (Intel Xeon)."]}